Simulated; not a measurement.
{"property": "how strain changes a point defect's energies", "host": "wurtzite AlN", "formula": "AlN", "defect": "Si on a site of Al paired with an interstitial N", "symbol": "Si_Al–N_i", "method": "Plane-wave PAW DFT, in a supercell of 300 sites with one k-point at Γ, Gaussian smearing of 0.01 eV and no symmetry, at 0 K and without vibrations, dispersion or spin–orbit coupling. Each charge starts from its own lowest site, structure and spin, which a search of many sites, rebonded shapes and random moves had found in r²SCAN and HSE06, without strain and with an older build. HSE06 relaxed the atoms to 0.005 eV/Å without strain, and to 0.01 at each strain of the series. DD-r²SCAN and r²SCAN each moved the atoms again, without strain. Each method has its own lattice and elastic constants, and its cutoff's middle is 510 eV in HSE06, 570 eV in DD-r²SCAN and 570 eV in r²SCAN. DD-r²SCAN is a dielectric-dependent global hybrid on r²SCAN, whose 23.6% of exact exchange is the inverse of r²SCAN's optical permittivity. G₀W₀ gives only the slope of the host's gap, on r²SCAN's orbitals and lattice and among 6×6×2 k-points, and warned that its gap or screening isn't converged. Each relaxed cell was searched for lower electronic states, with an open shell's net spin held. A strained one starts from the unstrained structure and magnetic order, so another form may come lower under strain. Dipoles come from the stress less the perfect supercell's, averaged over the defect's own symmetry. Charged formation energies have Kumagai and Oba's correction, with r²SCAN's static permittivity and its slope in the strain. Their dipoles take the band edge's own slope, in place of the program's estimated offset.", "known_error": "Against measurements, and as a share of their mean size, HSE06 missed the volumes of 12 dopants in Si, Ge, GaAs and diamond by 20% on average, the pressure shifts of 16 levels in Si, Ge, GaAs and InP by 19%, and the traceless dipoles of 6 defects in Si and diamond by 26%, with every clear sign right. Most of those levels' shifts are largely the band's own. No other host was checked, and so no oxide or nitride.", "definitions": "Strain and stress are positive in tension. The conventional cell's a lies along x and its b in the plane of x and y, and tensors are listed as xx, yy, zz, yz, xz and xy. The elastic dipole is minus the formation energy's slope in the strain, with the atoms' chemical potentials fixed. The relaxation volume is that energy's slope in the pressure, where 1 Å³ is 6.24 meV/GPa. It's the crystal's change of volume at a fixed number of sites. An atom's listed neighbours are only its nearest, and may leave out bonds that are over about a tenth longer. A charged defect's values depend on where its electrons go, and have the Fermi level tied to the valence band's top unless they name the conduction band. Where a strain splits either edge, dipoles and slopes take its mean, while the series takes the highest valence state and the lowest conduction one. Under biaxial strain the crystal is a film on the named plane with a free face, and under uniaxial stress a bar along the named direction with free sides, both by linear elasticity. Slopes are for the printed orientation under each equivalent plane or direction. The series takes at each sign the one that lowers the energy most, as if the defect could turn. Each charge is oriented and turned by itself, so the difference of two charges' printed slopes needn't be a level's. The values hold only for the printed form and its copies under the host's symmetry. Any form on an unlike site or along an unlike bond (basal instead of along c, or the reverse) wasn't strained, though it can lie close in energy and have slopes of the other sign.", "notes": ["At the charge +2: In the search this pair lay above its separated parts at every Fermi level, so it isn't bound, and would last only while they can't move.", "By the search it can also take the charge -2, at which it wasn't strained."], "host_crystal": {"space_group": "P6_3mc", "a_b_c_Å": {"HSE06": [3.105, 3.105, 4.968], "DD-r²SCAN": [3.094, 3.094, 4.951], "r²SCAN": [3.107, 3.107, 4.979]}, "volume_per_atom_Å3": {"HSE06": 10.37, "DD-r²SCAN": 10.26, "r²SCAN": 10.41}, "bulk_modulus_GPa": {"HSE06": 212, "DD-r²SCAN": 220, "r²SCAN": 210}, "elastic_constants_in_HSE06_GPa": {"C11": 406, "C12": 140, "C13": 110, "C33": 381, "C44": 123, "C66": 133}, "band_gap_eV": {"HSE06": 5.62, "DD-r²SCAN": 6.79, "r²SCAN": 4.91}, "gap_under_pressure_meV_per_GPa": {"HSE06": 43.7, "DD-r²SCAN": 43.8, "r²SCAN": 42.1, "G₀W₀": 47.5}, "dipole_to_add_per_unit_charge_for_the_conduction_band_in_HSE06_eV": [12.2, 12.2, 4.4, 0.0, 0.0, 0.0]}, "states": [{"charge": 2, "net_spin_μB": 2, "structure_in_HSE06": {"point_group_within_0.04_Å": "m", "in_words": "One Si has 4 N at 1.73 to 1.79 Å, and lies 0.29 Å from a site of Al, which in the perfect crystal has 4 neighbours at a mean 1.89 Å. One N has 1 N at 1.26 Å, 1 Si at 1.79 Å and 1 Al at 1.99 Å, and lies 0.63 Å from a site of N, which in the perfect crystal has 4 neighbours at a mean 1.89 Å. One N has 1 N at 1.26 Å and 2 Al at 1.91 Å, and lies 0.63 Å from a site of N, which in the perfect crystal has 4 neighbours at a mean 1.89 Å. The host's other largest moves are Al by 0.36 Å, Al by 0.34 Å and Al by 0.34 Å. The largest moments, in μB, are 0.77 on N and 0.68 on N.", "nearest_atoms_Å": ["N 0.00 -0.15 -0.52", "N 0.00 -1.24 0.12", "Si 0.00 1.39 0.40", "N 1.49 2.04 -0.19", "N -1.49 2.04 -0.19", "N 0.00 1.10 2.12", "Al 1.78 -1.81 0.51", "Al -1.78 -1.81 0.51", "Al 0.00 -0.62 -2.45"]}, "Bader_charges_and_volumes_in_HSE06": "Si +3.13 e and 3.4 Å³; N -0.99 e and 11.0 Å³; N -0.88 e and 11.1 Å³; the perfect host's Al +2.48 e and 3.7 Å³; the perfect host's N -2.48 e and 17.0 Å³", "elastic_dipole_eV": {"HSE06": [2.0, 12.4, 20.4, -3.2, 0.0, 0.0], "DD-r²SCAN": [2.0, 12.8, 20.9, -3.4, 0.0, 0.0], "r²SCAN": [2.3, 12.7, 20.7, -3.3, 0.0, 0.0]}, "relaxation_volume_Å3": {"HSE06": 9.2, "DD-r²SCAN": 9.1, "r²SCAN": 9.5}, "relaxation_volume_with_the_Fermi_level_at_the_conduction_band_Å3": {"HSE06": 23.2, "DD-r²SCAN": 23.1, "r²SCAN": 23.0}, "slopes_of_the_formation_energy": {"meV_per_%_of_biaxial_strain": {"(0 0 1)": {"HSE06": -27, "DD-r²SCAN": -30, "r²SCAN": -35}}, "meV_per_%_of_strain_under_uniaxial_stress": {"[1 0 0]": {"HSE06": 57, "DD-r²SCAN": 59, "r²SCAN": 54}, "[1 1 0], [0 1 0]": {"HSE06": -43, "DD-r²SCAN": -45, "r²SCAN": -46}}}}, {"charge": 1, "net_spin_μB": 1, "structure_in_HSE06": {"point_group_within_0.04_Å": "m", "in_words": "One Si has 4 N at 1.70 to 1.76 Å, and lies 0.39 Å from a site of Al, which in the perfect crystal has 4 neighbours at a mean 1.89 Å. One N has 1 N at 1.34 Å and 3 Al at 1.89 to 1.96 Å, and lies 0.51 Å from a site of N, which in the perfect crystal has 4 neighbours at a mean 1.89 Å. One N lies between the sites, with 1 N at 1.34 Å and 1 Si at 1.70 Å. The largest moments, in μB, are 0.41 on N and 0.29 on N.", "nearest_atoms_Å": ["Si 1.24 0.71 0.34", "N -1.00 -0.58 -0.68", "N -0.23 -0.14 0.34", "N 2.48 -0.27 -0.37", "N 1.01 2.29 -0.37", "N 1.14 0.66 2.10", "Al -0.68 -0.39 -2.52", "Al -0.70 -2.31 0.19", "Al -2.35 0.54 0.19"]}, "Bader_charges_and_volumes_in_HSE06": "Si +3.13 e and 3.3 Å³; N -1.34 e and 12.2 Å³; N -1.27 e and 11.0 Å³", "elastic_dipole_eV": {"HSE06": [12.6, 5.2, 10.9, 2.8, 4.8, 6.3], "DD-r²SCAN": [12.9, 5.3, 11.2, 2.9, 5.0, 6.6], "r²SCAN": [12.6, 5.3, 11.3, 2.8, 4.8, 6.3]}, "relaxation_volume_Å3": {"HSE06": 7.3, "DD-r²SCAN": 7.2, "r²SCAN": 7.5}, "relaxation_volume_with_the_Fermi_level_at_the_conduction_band_Å3": {"HSE06": 14.3, "DD-r²SCAN": 14.2, "r²SCAN": 14.2}, "slopes_of_the_formation_energy": {"meV_per_%_of_biaxial_strain": {"(0 0 1)": {"HSE06": -115, "DD-r²SCAN": -119, "r²SCAN": -117}}, "meV_per_%_of_strain_under_uniaxial_stress": {"[1 0 0], [1 1 0]": {"HSE06": -88, "DD-r²SCAN": -91, "r²SCAN": -89}, "[0 1 0]": {"HSE06": 54, "DD-r²SCAN": 55, "r²SCAN": 52}}}}, {"charge": 0, "net_spin_μB": 0, "structure_in_HSE06": {"point_group_within_0.1_Å": "m", "in_words": "One Si has 4 N at 1.65 to 1.77 Å, and lies 0.34 Å from a site of Al, which in the perfect crystal has 4 neighbours at a mean 1.89 Å. One N has 1 N at 1.45 Å and 3 Al at 1.83 to 1.86 Å, and lies 0.58 Å from a site of N, which in the perfect crystal has 4 neighbours at a mean 1.89 Å. One N lies between the sites, with 1 N at 1.45 Å, 1 Si at 1.65 Å and 1 Al at 2.02 Å.", "nearest_atoms_Å": ["Si 1.22 0.71 0.33", "N -1.02 -0.59 -0.71", "N -0.20 -0.12 0.39", "N 1.21 0.70 2.10", "N 2.53 -0.23 -0.39", "N 1.06 2.31 -0.39", "Al -0.65 -0.38 -2.50", "Al -0.64 -2.19 0.15", "Al -2.21 0.54 0.15", "Al -0.53 -0.31 2.37"]}, "Bader_charges_and_volumes_in_HSE06": "Si +3.13 e and 3.3 Å³; N -1.64 e and 12.6 Å³; N -1.69 e and 11.8 Å³", "elastic_dipole_eV": {"HSE06": [15.2, 7.5, 5.5, 2.5, 4.4, 6.7], "DD-r²SCAN": [15.4, 7.6, 5.8, 2.6, 4.5, 6.8], "r²SCAN": [15.2, 7.5, 5.8, 2.5, 4.3, 6.6]}, "relaxation_volume_Å3": {"HSE06": 6.9, "DD-r²SCAN": 6.8, "r²SCAN": 7.1}, "slopes_of_the_formation_energy": {"meV_per_%_of_biaxial_strain": {"(0 0 1)": {"HSE06": -195, "DD-r²SCAN": -197, "r²SCAN": -194}}, "meV_per_%_of_strain_under_uniaxial_stress": {"[1 0 0], [1 1 0]": {"HSE06": -119, "DD-r²SCAN": -121, "r²SCAN": -119}, "[0 1 0]": {"HSE06": 30, "DD-r²SCAN": 31, "r²SCAN": 29}}}}], "levels": [{"transition": "(+2/+1)", "above_the_valence_band_eV": {"HSE06": 1.27, "DD-r²SCAN": 1.81, "r²SCAN": 0.79}, "growth_of_its_distance_from_the_valence_band_meV_per_GPa": {"HSE06": -12, "DD-r²SCAN": -12, "r²SCAN": -13}, "growth_of_its_distance_from_the_conduction_band_meV_per_GPa": {"HSE06": 56, "DD-r²SCAN": 56, "r²SCAN": 55}}, {"transition": "(+1/0)", "above_the_valence_band_eV": {"HSE06": 1.73, "DD-r²SCAN": 2.22, "r²SCAN": 1.19}, "growth_of_its_distance_from_the_valence_band_meV_per_GPa": {"HSE06": -2, "DD-r²SCAN": -2, "r²SCAN": -3}, "growth_of_its_distance_from_the_conduction_band_meV_per_GPa": {"HSE06": 46, "DD-r²SCAN": 46, "r²SCAN": 45}}], "agreement_of_the_methods": "Each of the defect's volumes and slopes has 3 methods. Of the 17 that aren't close to zero, they agree on every sign, and their range is a median 4% of the largest size. They agree on the order of the charges' volumes.", "series_in_HSE06": {"hydrostatic_pressure": {"volume_change_%": [-1.5, 0.0, 1.5], "pressure_GPa": [3.27, 0.0, -3.08], "band_gap_eV": [5.761, 5.623, 5.485], "charge_+2": {"change_in_formation_energy_meV": [185, 0, -178], "the_same_at_the_conduction_band_meV": [462, 0, -453], "mean_distance_from_Si_to_its_4_nearest_N_Å": [1.741, 1.747, 1.753], "mean_distance_from_N_to_its_1_nearest_N_Å": [1.26, 1.261, 1.263]}, "charge_+1": {"change_in_formation_energy_meV": [148, 0, -142], "the_same_at_the_conduction_band_meV": [286, 0, -280], "mean_distance_from_Si_to_its_4_nearest_N_Å": [1.728, 1.734, 1.74], "mean_distance_from_N_to_its_1_nearest_N_Å": [1.34, 1.342, 1.344]}, "charge_0": {"change_in_formation_energy_meV": [139, 0, -135], "mean_distance_from_Si_to_its_4_nearest_N_Å": [1.729, 1.735, 1.741], "mean_distance_from_N_to_its_1_nearest_N_Å": [1.449, 1.452, 1.456]}, "(+2/+1)_above_the_valence_band_eV": [1.233, 1.27, 1.306], "(+1/0)_above_the_valence_band_eV": [1.72, 1.728, 1.736]}, "biaxial_strain_on_(0 0 1)": {"strain_%": [-2.0, -1.0, 0.0, 1.0, 2.0], "stress_GPa": [-10.51, -5.05, 0.0, 4.65, 8.92], "volume_change_per_unit_strain": 1.42, "band_gap_eV": [6.014, 5.84, 5.623, 5.405, 5.189], "rise_of_the_valence_top_beyond_its_mean_slope_meV": [28, -2, 0, -4, -15], "charge_+2": {"change_in_formation_energy_meV": [109, 22, 0, -35, -84], "the_same_at_the_conduction_band_meV": [892, 457, 0, -470, -952], "mean_distance_from_Si_to_its_4_nearest_N_Å": [1.739, 1.743, 1.747, 1.752, 1.756], "mean_distance_from_N_to_its_1_nearest_N_Å": [1.26, 1.261, 1.261, 1.262, 1.263]}, "charge_+1": {"change_in_formation_energy_meV": [208, 105, 0, -125, -262], "the_same_at_the_conduction_band_meV": [599, 322, 0, -342, -696], "mean_distance_from_Si_to_its_4_nearest_N_Å": [1.726, 1.729, 1.734, 1.739, 1.745], "mean_distance_from_N_to_its_1_nearest_N_Å": [1.344, 1.342, 1.342, 1.342, 1.342]}, "charge_0": {"change_in_formation_energy_meV": [362, 189, 0, -200, -408], "mean_distance_from_Si_to_its_4_nearest_N_Å": [1.725, 1.73, 1.735, 1.741, 1.746], "mean_distance_from_N_to_its_1_nearest_N_Å": [1.454, 1.453, 1.452, 1.451, 1.451]}, "(+2/+1)_above_the_valence_band_eV": [1.369, 1.353, 1.27, 1.181, 1.092], "(+1/0)_above_the_valence_band_eV": [1.883, 1.812, 1.728, 1.653, 1.583]}, "uniaxial_stress_along_[1 0 0]_unless_another_is_named": {"strain_%": [-1.0, 0.0, 1.0], "stress_GPa": [-3.53, 0.0, 3.35], "volume_change_per_unit_strain": 0.51, "band_gap_eV": [5.698, 5.623, 5.544], "charge_+2": {"direction": ["[1 0 0]", null, "[1 1 0]"], "change_in_formation_energy_meV": [-60, 0, -45], "the_same_at_the_conduction_band_meV": [91, 0, -203], "mean_distance_from_Si_to_its_4_nearest_N_Å": [1.745, 1.747, 1.748], "mean_distance_from_N_to_its_1_nearest_N_Å": [1.26, 1.261, 1.261]}, "charge_+1": {"direction": ["[0 1 0]", null, "[1 0 0]"], "change_in_formation_energy_meV": [-56, 0, -94], "the_same_at_the_conduction_band_meV": [19, 0, -173], "mean_distance_from_Si_to_its_4_nearest_N_Å": [1.731, 1.734, 1.736], "mean_distance_from_N_to_its_1_nearest_N_Å": [1.341, 1.342, 1.341]}, "charge_0": {"direction": ["[0 1 0]", null, "[1 0 0]"], "change_in_formation_energy_meV": [-32, 0, -125], "mean_distance_from_Si_to_its_4_nearest_N_Å": [1.732, 1.735, 1.737], "mean_distance_from_N_to_its_1_nearest_N_Å": [1.451, 1.452, 1.451]}, "(+2/+1)_above_the_valence_band_eV": [1.274, 1.27, 1.221], "(+1/0)_above_the_valence_band_eV": [1.753, 1.728, 1.698]}}, "run_times": ["HSE06 relaxation and search for lower states of the perfect supercell, in the DFT code (300 atoms): 30 s on one H100.", "HSE06 relaxation and search for lower states, in the DFT code, 3 runs (301 atoms): 35 to 47 s each on one H100.", "HSE06 relaxations and searches for lower states under strain of the perfect supercell, in the DFT code, 5 runs (300 atoms): 50 to 97 s each on one H200.", "HSE06 relaxations and searches for lower states under strain, in the DFT code, 3 runs (301 atoms): 173 to 250 s each on one H100.", "DD-r²SCAN relaxation and search for lower states of the perfect supercell, in the DFT code (300 atoms): 43 s on one H200.", "DD-r²SCAN relaxation and search for lower states, in the DFT code, 3 runs (301 atoms): 44 to 61 s each on one H100.", "r²SCAN relaxation and search for lower states of the perfect supercell, in the DFT code (300 atoms): 66 s on 16 vCPUs (AMD EPYC).", "r²SCAN relaxation and search for lower states, in the DFT code, 3 runs (301 atoms): 118 to 383 s each on 16 vCPUs (AMD EPYC, Intel Xeon)."]}